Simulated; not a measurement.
{"formula": "AgNb4P2S20", "space_group": "C2/c", "property": "Bader charges", "method": {"name": "r²SCAN+rVV10, with Bader's analysis of the density", "program": "our DFT code", "known_error": "In our tests on over 100 crystals, our DFT code's and VASP's mean charges of an element differed by 0.01 e in the median, and by about 0.3 e at most, in perchlorates, where our DFT code's match a calculation with all the electrons."}, "notes": ["Sites are numbered by element in the order of the structure's list, and are given only where an element's atoms differ by 0.05 e or more.", "A Bader charge is not an oxidation state: in a salt it's usually smaller, and in an alloy it also counts how the atoms share the space.", "Our own script averages the atoms' charges, and gives any maximum of the density on a bond between two like atoms of a non-metal or metalloid to those atoms.", "Electrons between the atoms, as in an electride, count as an atom's unless the density has a maximum there."], "caution": "The crystal's structure or ground state is in some doubt; see the notes after the results.", "values": {"mean_charges_e": {"Ag": 0.43, "Nb": 1.78, "P": 1.69, "S": -0.55}, "charges_of_unlike_sites_e": {"S1": -0.77, "S2": -0.41, "S3": -0.4, "S4": -0.8, "S5": -0.77, "S6": -0.77, "S7": -0.4, "S8": -0.44, "S9": -0.35, "S10": -0.36}, "mean_basin_volumes_Å3": {"Ag": 25.4, "Nb": 12.0, "P": 9.5, "S": 25.5}}, "structure": {"cell": {"a": 24.586, "b": 7.541, "c": 13.011, "beta": 93.57}, "sites": [["Ag", "4a", 0, 0, 0], ["Nb", "8f", 0.1399, 0.4326, 0.2188], ["Nb", "8f", 0.1405, 0.4407, 0.503], ["P", "8f", 0.1017, 0.0977, 0.3595], ["S", "8f", 0.047, 0.0987, 0.8551], ["S", "8f", 0.0682, 0.3777, 0.6322], ["S", "8f", 0.0683, 0.3709, 0.0714], ["S", "8f", 0.0679, 0.3518, 0.3534], ["S", "8f", 0.1465, 0.0947, 0.2332], ["S", "8f", 0.1497, 0.1047, 0.4932], ["S", "8f", 0.1566, 0.3366, 0.8611], ["S", "8f", 0.2118, 0.4576, 0.3693], ["S", "8f", 0.2108, 0.3623, 0.0974], ["S", "8f", 0.2116, 0.3795, 0.6408]], "relaxed_in": "r²SCAN+rVV10", "starting_structure": "a guess, made by putting other elements into another crystal's structure, and relaxing or resizing it with learned potentials"}, "ground_state": {"method": "r²SCAN+rVV10", "program": "our DFT code", "energy_above_hull_meV_per_atom": 0, "magnetic_order": "ferromagnetic", "kind_of_order_is_decided_in_this_method": false}, "notes_on_the_results": {"notes": ["The remaining notes are on the crystal's structure and ground state.", "The magnetic order is undecided, since a rougher run with opposed spins, which are slight within the atomic spheres, ended near or below parallel spins and wasn't followed up. DFT often gives a metal weak moments that the real one lacks, so this one's may not be real.", "The ground state's Fermi level lies about 0.3 eV below a gap of about 1.3 eV, with 2 holes between them for every 54 atoms."]}, "run_times": {"this_property": ["Our DFT code, r²SCAN+rVV10 single point with Bader charges (54 atoms, 80 k-points, spin-polarised): 6.1 min on 16 vCPUs (AMD EPYC)."]}}